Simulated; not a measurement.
{"material": "R-3m B₁₃C₂(01-12) on Cmc2₁ Ge₂ON₂(110)", "family": "metals on semiconductors and insulators", "design": {"substrate": "Ge2ON2", "film": "B13C2", "fit": 1}, "method": "One abrupt interface between two stoichiometric slabs in vacuum, at 0 K, with the film strained to the substrate. Indices are on the axes of each space group's standard setting. Each crystal was relaxed beforehand in r²SCAN+rVV10 in VASP. The learned potential PET-MAD ranked its faces and endings, and with D3 chose the arrangement, and but for magnetic metals and some other magnets set the film's thinning and inner displacements and each slab's far face, which DFT holds as they are. r²SCAN+rVV10 in our DFT code (PAW, 480 eV, dipole correction) relaxed up to 6 Å on each side of the interface, and the same atoms of each slab alone, for up to three pairs of endings. The values are those of the pair with the highest work of separation less the cost of its two cuts, which is the potential's less what the bare slabs gain in DFT. Band edges are those of the unstrained bulk crystals in HSE06, plus any spin–orbit shift from r²SCAN in VASP, lined up by the atoms' potentials in each slab's middle, and followed to the interface along any field there.", "check_against_measurements": {"summary": "The barriers were compared with published measurements on 249 pairs, whatever face was measured and with a pair's two barriers related by its measured gap, and were 0.45 eV off for electrons and 0.53 for holes (root mean square), with the largest misses on wide gaps. Their differences between two substrates under one metal beat predicting none, though for electrons only narrowly without the gaps of over 5 eV, but those between two metals on one substrate didn't: they were 0.44 eV off against 0.38, though 70% of those measured at 0.2 eV or more had the right sign. The works were compared with those of 62 pairs, mostly from liquid drops on ceramics or glass and then raised by 28% (the median by which the solid metals' calculated surface energies exceed their liquids' measured surface tensions), and were 0.76 J/m² too high on average, most of all on nitrides, SiC and diamond, and their differences were worse than predicting none (1.04 against 0.54 J/m²). The dipole is unchecked. Where two metals' barriers were calculated to differ by 0.65 eV or more, the measured difference was typically a third of that, so a ranking of metals is the calculation's, and may not hold in real contacts. The 25 electron barriers that were calculated at 0.6 eV or less, with 1.5 eV or more for holes, were 0.5 eV too low on average. About a fifth of the library was added after this comparison: most of its magnets, ordered alloys and semimetals, every crystal of over 24 atoms, and those with Pr, Nd or a noble gas. Eleven electron barriers with those metals, seven of them Cr's, were then 0.77 eV off, or 0.43 without Cr on BN, which was 2.2 eV too low. Three more were stopped unfinished.", "properties": {"electron barrier": {"bar": "missed, with an error in a change of substrate of 0.63 eV, against a bar of 0.40 and 1.31 for predicting no change", "least_change_taken_as_resolved": "0.65 eV"}, "hole barrier": {"bar": "missed, with an error in a change of substrate of 0.80 eV, against a bar of 0.40 and 1.71 for predicting no change", "least_change_taken_as_resolved": "0.8 eV"}}, "failed": {"a barrier's change between two metals on one substrate": "an error of 0.44 eV, against a bar of 0.40 and 0.38 for predicting no change", "work of separation": "an error in a change of 1.04 J/m², against a bar of 0.45 and 0.54 for predicting no change"}}, "known_limit": "Against measurements of liquid metals on crystals with a gap, this method's works of separation did worse than predicting no change. They are those of ideal, clean faces, and can be many times the measured ones, above all on diamond, SiC and nitrides.", "warnings": ["Nothing tests how far the two crystals would react in time, or whether this interface could be grown. Other faces, endings or oxygen contents can give very different values."], "substrate": {"formula": "Ge2ON2", "space_group": "Cmc2_1", "lattice_lengths_A": [9.301, 5.747, 5.109], "face": "(110)", "cells_in_the_ending": 1, "outer_planes_before_relaxing": "GeN, O at 0.4 Å, GeN at 1.4 Å, GeN at 1.9 Å", "on_the_relaxed_bare_face": "each element's outermost atom lies at a depth of 0.0 Å for N, 0.4 Å for Ge and 0.4 Å for O", "hse06_gap_eV": 4.46, "r2scan_rvv10_gap_without_spin_orbit_coupling_eV": 3.38, "spin_orbit_coupling_included": true, "bare_ionisation_energy_eV": 7.93, "bare_electron_affinity_eV": 3.47}, "film": {"formula": "B13C2", "space_group": "R-3m", "lattice_lengths_A": [5.644, 5.644, 12.078], "face": "(01-12)", "cells_in_the_ending": 1, "outer_planes_before_relaxing": "B₃, C at 0.6 Å, B₂ at 1.0 Å, B₃ at 1.5 Å", "on_the_relaxed_bare_face": "each element's outermost atom lies at a depth of 0.0 Å for B and 0.6 Å for C", "note": "The lattice lengths are the unstrained crystal's, and the bare levels the strained film's.", "bare_work_function_eV": 4.74}, "fit": "1 cell of B₁₃C₂(01-12) on 1 of Ge₂ON₂(110), with [01-1-1] along [001], in 27.9 Å² and 85 atoms; the film is strained by −1.4% and −3.1% in the plane and +1.8% along its normal", "values": {"electron_barrier_eV": 0.49, "hole_barrier_eV": 3.97, "work_of_separation_J_per_m2": 3.79, "shortest_distance_across_A": 1.51, "interface_dipole_eV": 0.78}, "standard_errors": {}, "definitions": {"electron_barrier_eV": "The substrate's conduction edge less the Fermi level.", "hole_barrier_eV": "The Fermi level less the substrate's valence edge.", "work_of_separation_J_per_m2": "The energy to part the interface into two relaxed slabs, with the film still strained.", "shortest_distance_across_A": "The shortest distance between an atom of the substrate and one of the film.", "interface_dipole_eV": "How far joining raises the film's levels against the substrate's, from where a common vacuum level puts them."}, "search": ["the learned potential PET-MAD, with D3's dispersion, relaxed 48 placings of 3 pairs of endings, and has a work of separation of 4.11 J/m² for this one", "Ge₂ON₂ ends, before relaxing and in one cell of its face, in GeN, O at 0.4 Å, GeN at 1.4 Å, GeN at 1.9 Å", "B₁₃C₂ ends, before relaxing and in one cell of its face, in B₃, C at 0.6 Å, B₂ at 1.0 Å, B₃ at 1.5 Å"], "other_endings": ["in the same DFT with B₁₃C₂ ending in B₃, B₃ at 1.2 Å, C at 1.6 Å, B₂ at 2.1 Å, which ranks 0.14 J/m² behind: electron barrier 1.65 eV, hole barrier 2.81 eV, dipole +0.77 eV and work of separation 3.90 J/m², with a bare work function of 5.88 eV for B₁₃C₂ and B–O nearest across (its joined cell's furthest atom, of Ge, moved 0.90 Å; less sure, for the start of a reaction or of mixing)", "in the same DFT with B₁₃C₂ ending in C, B₂ at 0.4 Å, B₃ at 0.9 Å, B₂ at 1.4 Å, which ranks 1.38 J/m² behind: electron barrier 1.90 eV, hole barrier 2.55 eV, dipole +0.59 eV and work of separation 2.59 J/m², with a bare work function of 5.96 eV for B₁₃C₂ and B–N nearest across (its joined cell's furthest atom, of B, moved 0.51 Å)"], "bonding": "shortest distance across 1.51 Å (B–O, the film's atom first); contacts within 1.17 times their covalent radii and 0.7 Å of both atoms' shortest: B–O 3.6 per nm² at 1.51 Å, B–N 3.6 per nm² at 1.56 Å, C–Ge 3.6 per nm² at 1.86 Å", "structure": {"cell_A": [[5.109, 0.0, 0.0], [0.0, 5.467, 0.0], [0.0, 0.0, 43.2]], "symbols": "N Ge O N Ge Ge N O Ge N N Ge O N Ge Ge N O Ge N N Ge O N Ge Ge N O Ge N N Ge O N Ge Ge N O Ge N B B B C B B B B B B B C B B B B B B C B B B B B B B C B B B B B B C B B B B B B B C B B B", "substrate_atoms": 40, "positions_from_the_learned_potential_A": [[0.73, 2.43, 6.95], [2.36, 2.77, 7.37], [3.08, 4.34, 7.38], [3.35, 1.56, 8.22], [0.05, 1.74, 8.45], [2.57, 5.45, 8.7], [0.78, 0.11, 8.95], [0.38, 2.78, 9.87], [0.02, 4.46, 10.2], [3.33, 4.81, 10.22], [0.78, 4.81, 11.83], [2.57, 5.13, 11.86], [3.02, 1.32, 12.26], [3.33, 4.02, 13.1], [0.02, 4.19, 13.38], [2.57, 2.42, 13.56], [0.78, 2.59, 13.84], [0.46, 5.3, 14.68], [0.02, 1.48, 15.08], [3.33, 1.81, 15.11], [0.78, 1.79, 16.72], [2.57, 2.11, 16.75], [3.02, 3.77, 17.15], [3.33, 1.0, 17.99], [0.02, 1.17, 18.27], [2.57, 4.87, 18.45], [0.78, 5.04, 18.73], [0.46, 2.27, 19.57], [0.02, 3.93, 19.97], [3.33, 4.23, 20.01], [0.77, 4.33, 21.61], [2.58, 4.58, 21.63], [2.96, 0.8, 21.95], [3.32, 3.47, 22.95], [0.02, 3.66, 23.11], [2.55, 1.8, 23.33], [0.74, 2.05, 23.48], [0.57, 4.84, 24.48], [5.05, 1.16, 24.85], [3.27, 0.96, 24.8], [3.68, 4.45, 36.25], [2.3, 5.26, 35.99], [2.3, 3.63, 36.0], [4.51, 1.71, 35.62], [3.78, 0.42, 35.37], [3.78, 3.01, 35.37], [1.26, 4.45, 34.9], [0.66, 1.72, 34.99], [4.71, 4.45, 34.86], [2.26, 3.02, 34.38], [2.26, 0.41, 34.37], [1.58, 1.71, 33.88], [3.78, 3.57, 33.62], [3.77, 5.33, 33.62], [2.22, 4.44, 33.39], [0.8, 1.71, 32.5], [4.38, 2.62, 32.31], [4.38, 0.81, 32.31], [1.5, 4.45, 32.0], [0.77, 3.12, 31.5], [0.77, 0.3, 31.5], [3.43, 1.71, 31.09], [2.57, 4.45, 31.03], [1.71, 1.71, 30.96], [4.36, 0.3, 30.56], [4.37, 3.13, 30.56], [3.64, 4.44, 30.07], [0.76, 0.8, 29.74], [0.76, 2.61, 29.72], [4.3, 1.72, 29.56], [2.93, 4.46, 28.66], [1.4, 5.31, 28.47], [1.38, 3.56, 28.42], [3.54, 1.75, 28.16], [2.9, 0.42, 27.68], [2.9, 3.08, 27.62], [0.45, 4.47, 27.22], [4.85, 1.77, 27.59], [3.87, 4.5, 27.1], [1.41, 3.08, 26.67], [1.42, 0.39, 26.82], [0.68, 1.71, 26.48], [2.85, 3.72, 25.99], [2.85, 5.45, 25.91], [1.35, 4.52, 25.71]], "relaxed_positions_A": [[0.73, 2.43, 6.95], [2.36, 2.77, 7.37], [3.08, 4.34, 7.38], [3.35, 1.56, 8.22], [0.05, 1.74, 8.45], [2.57, 5.45, 8.7], [0.78, 0.11, 8.95], [0.38, 2.78, 9.87], [0.02, 4.46, 10.2], [3.33, 4.81, 10.22], [0.78, 4.81, 11.83], [2.57, 5.13, 11.86], [3.02, 1.32, 12.26], [3.33, 4.02, 13.1], [0.02, 4.19, 13.38], [2.57, 2.42, 13.56], [0.78, 2.59, 13.84], [0.46, 5.3, 14.68], [0.02, 1.48, 15.08], [3.33, 1.81, 15.11], [0.78, 1.79, 16.72], [2.57, 2.11, 16.75], [3.02, 3.77, 17.15], [3.33, 1.0, 17.99], [0.02, 1.17, 18.27], [2.57, 4.87, 18.45], [0.78, 5.04, 18.73], [0.46, 2.27, 19.57], [0.02, 3.93, 19.97], [3.33, 4.22, 19.99], [0.76, 4.31, 21.61], [2.58, 4.56, 21.63], [2.98, 0.78, 21.92], [3.33, 3.44, 22.92], [0.02, 3.62, 23.11], [2.56, 1.77, 23.33], [0.74, 1.99, 23.4], [0.62, 4.78, 24.47], [5.06, 1.09, 24.78], [3.28, 0.85, 24.75], [3.72, 4.43, 36.32], [2.33, 5.24, 36.06], [2.33, 3.61, 36.06], [4.55, 1.7, 35.68], [3.82, 0.4, 35.44], [3.82, 2.99, 35.44], [1.29, 4.43, 34.97], [0.7, 1.7, 35.06], [4.75, 4.43, 34.93], [2.29, 3.0, 34.44], [2.29, 0.39, 34.44], [1.61, 1.7, 33.95], [3.81, 3.55, 33.69], [3.81, 5.31, 33.69], [2.26, 4.43, 33.46], [0.84, 1.7, 32.57], [4.41, 2.6, 32.38], [4.41, 0.79, 32.38], [1.54, 4.43, 32.06], [0.81, 3.11, 31.56], [0.81, 0.28, 31.56], [3.46, 1.7, 31.16], [2.6, 4.43, 31.1], [1.74, 1.7, 31.03], [4.4, 0.28, 30.63], [4.4, 3.11, 30.63], [3.66, 4.43, 30.13], [0.79, 0.8, 29.83], [0.79, 2.59, 29.82], [4.36, 1.7, 29.64], [2.94, 4.45, 28.73], [1.4, 5.31, 28.52], [1.39, 3.54, 28.51], [3.6, 1.74, 28.22], [2.9, 0.42, 27.73], [2.9, 3.05, 27.68], [0.45, 4.45, 27.29], [4.73, 1.74, 27.38], [3.87, 4.49, 27.14], [1.4, 3.04, 26.73], [1.41, 0.38, 26.87], [0.67, 1.69, 26.39], [2.85, 3.68, 26.05], [2.85, 5.42, 25.95], [1.36, 4.48, 25.76]], "largest_force_eV_per_A": 0.043}, "run_times": ["structure search with the learned potential PET-MAD and D3 (85 atoms): 230 s on 16 vCPUs (AMD EPYC).", "r²SCAN+rVV10 potentials and edges of a bulk crystal in our DFT code (10 atoms): 5 s on 16 vCPUs (AMD EPYC).", "HSE06 band edges of a bulk crystal in our DFT code (10 atoms): 33 s on 16 vCPUs (AMD EPYC).", "r²SCAN+rVV10 relaxation of a slab in our DFT code, 7 runs (40 to 85 atoms): 60 to 320 s each on 16 vCPUs (AMD EPYC).", "r²SCAN+rVV10 single point of a slab in our DFT code, 7 runs (40 to 85 atoms): 13 to 120 s each on 16 vCPUs (AMD EPYC, Intel Xeon)."]}